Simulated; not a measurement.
{"material": "F-43m BAs(100) on P4/nmm LaOCl(001)", "family": "junctions of semiconductors and insulators", "design": {"substrate": "LaOCl", "film": "BAs", "fit": 1}, "method": "One abrupt interface between two stoichiometric slabs in vacuum, at 0 K, with the film strained to the substrate. Indices are on the axes of each space group's standard setting. Each crystal was relaxed beforehand in r²SCAN+rVV10 in VASP. The learned potential PET-MAD ranked its faces and endings, and with D3 chose the arrangement, and but for magnetic metals and some other magnets set the film's thinning and inner displacements and each slab's far face, which DFT holds as they are. r²SCAN+rVV10 in our DFT code (PAW, 480 eV, dipole correction) relaxed up to 6 Å on each side of the interface, and the same atoms of each slab alone, for up to three pairs of endings. The values are those of the pair whose joined cell has the lowest energy in that DFT, once their unlike far faces are allowed for. The joined cells have the same atoms, and what one far face costs more than another is taken from single points of the same method, on slabs as wide as one repeat of the ending, which have those far faces, as the potential relaxed them, under the same top. Band edges are those of the unstrained bulk crystals in HSE06, plus any spin–orbit shift, lined up by the atoms' potentials in each slab's middle, and followed to the interface along any field there. The spin–orbit shifts of LaOCl and BAs are from r²SCAN in VASP. A bare slab's levels follow its field only until a band edge reaches the Fermi level, but the dipole follows it all the way, as the joined cell's levels do.", "check_against_measurements": {"summary": "The valence offsets were compared with published measurements on 103 pairs, whatever face was measured, and the conduction offsets on 40, many of them derived from measured gaps. They were 0.91 and 0.93 eV off (root mean square). Half of the valence offsets were within 0.38 eV, but 19 missed by over 1 eV, and the worst by 3.9 eV. Sorted afterwards, those with a face that is said to be made neutral by a partly filled plane, or with a warning of a field, did no better than predicting no change, and those with a gap of over 6 eV were about 1.2 eV off. The work and the dipole are unchecked. About a fifth of the library was added after this comparison: most of its magnets, ordered alloys and semimetals, every crystal of over 24 atoms, and those with Pr, Nd or a noble gas.", "properties": {"valence offset": {"bar": "missed, with a mean error in a change of 0.92 eV, against a bar of 0.35 and 1.76 for predicting no change", "least_change_taken_as_resolved": "0.95 eV"}, "conduction offset": {"bar": "missed, with a mean error in a change of 0.70 eV, against a bar of 0.35 and 1.42 for predicting no change", "least_change_taken_as_resolved": "0.95 eV"}}}, "known_limit": "Our DFT code often warns that a k-mesh, which is shifted off Γ, lacks the crystal's symmetry. For 107 bulk crystals with that warning, the HSE06 gaps were within 0.1 eV of VASP's. Its effect on the slabs is untested.", "warnings": ["Nothing tests how far the two crystals would react in time, or whether this interface could be grown. Other faces, endings or oxygen contents can give very different values."], "caution": "Some of these results are doubtful; see the notes after them.", "substrate": {"formula": "LaOCl", "space_group": "P4/nmm", "lattice_lengths_A": [4.099, 4.099, 6.889], "face": "(001)", "cells_in_the_ending": 1, "outer_planes_before_relaxing": "Cl, La at 1.3 Å, O₂ at 2.5 Å", "on_the_relaxed_bare_face": "each element's outermost atom lies at a depth of 0.0 Å for Cl, 1.4 Å for La and 2.6 Å for O", "hse06_gap_eV": 5.6, "r2scan_rvv10_gap_without_spin_orbit_coupling_eV": 4.47, "spin_orbit_coupling_included": true, "bare_ionisation_energy_eV": 8.01, "bare_electron_affinity_eV": 2.41}, "film": {"formula": "BAs", "space_group": "F-43m", "lattice_lengths_A": [4.78, 4.78, 4.78], "face": "(100)", "cells_in_the_ending": 4, "outer_planes_before_relaxing": "B₂, As₄ at 1.2 Å, B₄ at 2.4 Å", "on_the_relaxed_bare_face": "each element's outermost atom lies at a depth of 0.0 Å for B and 0.7 Å for As", "note": "The lattice lengths are the unstrained crystal's, and the bare levels the strained film's.", "hse06_gap_eV": 1.75, "r2scan_rvv10_gap_without_spin_orbit_coupling_eV": 1.34, "spin_orbit_coupling_included": true, "bare_ionisation_energy_eV": null, "bare_electron_affinity_eV": null}, "fit": "8 cells of BAs(100) on 5 of LaOCl(001), with [001] along [120], in 84.0 Å² and 250 atoms; the film is strained by −4.1% and −4.1% in the plane and +2.3% along its normal", "values": {"valence_offset_eV": 4.13, "conduction_offset_eV": 0.28, "work_of_separation_J_per_m2": null, "shortest_distance_across_A": 2.13, "interface_dipole_eV": null, "alignment": "staggered (type II), with the lower conduction edge in LaOCl and the higher valence edge in BAs"}, "standard_errors": {}, "definitions": {"valence_offset_eV": "The film's valence edge less the substrate's.", "conduction_offset_eV": "The film's conduction edge less the substrate's.", "work_of_separation_J_per_m2": "The energy to part the interface into two relaxed slabs, with the film still strained.", "shortest_distance_across_A": "The shortest distance between an atom of the substrate and one of the film.", "interface_dipole_eV": "How far joining raises the film's levels against the substrate's, from where a common vacuum level puts them."}, "search": ["LaOCl ends, before relaxing and in one cell of its face, in Cl, La at 1.3 Å, O₂ at 2.5 Å", "BAs(100) is made neutral by a partly filled outer plane, and ends, before relaxing and in 4 cells of its face, in B₂, As₄ at 1.2 Å, B₄ at 2.4 Å"], "other_endings": null, "bonding": "shortest distance across 2.13 Å (B–Cl, the film's atom first); contacts within 1.17 times their covalent radii and 0.7 Å of both atoms' shortest: B–Cl 2.4 per nm² at 2.13–2.15 Å", "structure": {"cell_A": [[4.099, 8.198, 0.0], [-8.198, 4.099, 0.0], [0.0, 0.0, 60.48]], "symbols": "Cl La O O La Cl Cl La O O La Cl Cl La O O La Cl Cl La O O La Cl Cl La O O La Cl Cl La O O La Cl Cl La O O La Cl Cl La O O La Cl Cl La O O La Cl Cl La O O La Cl Cl La O O La Cl Cl La O O La Cl Cl La O O La Cl Cl La O O La Cl Cl La O O La Cl B B As As As As B B B B As As As As B B B B As As As As B B B B As As As As B B B B As As As As B B B B As As As As B B B B As As As As B B B B As As As As B B B B As As As As B B B B As As As As B B B B As As As As B B B B As As As As B B B B As As As As B B B B As As As As B B B B As As As As B B B B As As As As B B B B As As As As B B B B As As As As B B B B As As As As B B B B As As As As B B", "substrate_atoms": 90, "positions_from_the_learned_potential_A": [[-2.05, 4.1, 7.7], [-4.1, 6.15, 9.11], [-4.09, 4.1, 10.33], [-2.05, 6.15, 10.32], [-2.05, 4.1, 11.53], [-4.1, 6.15, 12.89], [-2.05, 4.1, 14.69], [-4.1, 6.15, 16.02], [-4.1, 4.1, 17.23], [-2.05, 6.15, 17.23], [-2.05, 4.1, 18.44], [-4.1, 6.15, 19.78], [-2.05, 4.1, 21.58], [-4.1, 6.14, 22.88], [-4.1, 4.1, 24.12], [-2.03, 6.14, 24.08], [-2.03, 4.14, 25.32], [-4.09, 6.14, 26.61], [-2.05, 8.2, 7.7], [-4.1, 10.25, 9.11], [-4.09, 8.2, 10.33], [-2.05, 10.25, 10.32], [-2.05, 8.2, 11.53], [-4.1, 10.25, 12.89], [-2.05, 8.2, 14.69], [-4.1, 10.25, 16.02], [-4.1, 8.2, 17.23], [-2.05, 10.25, 17.23], [-2.05, 8.2, 18.44], [-4.1, 10.25, 19.78], [-2.05, 8.2, 21.58], [-4.08, 10.23, 22.9], [-4.09, 8.19, 24.12], [-2.04, 10.24, 24.19], [-2.06, 8.13, 25.32], [-4.01, 10.11, 26.79], [-6.15, 4.1, 7.7], [0.0, 2.05, 9.11], [-8.19, 4.1, 10.33], [-6.14, 6.15, 10.32], [-6.15, 4.1, 11.53], [0.0, 2.05, 12.89], [-6.15, 4.1, 14.69], [0.0, 2.05, 16.02], [0.0, 0.0, 17.23], [-6.15, 6.15, 17.23], [-6.15, 4.1, 18.44], [0.0, 2.05, 19.78], [-6.15, 4.1, 21.58], [-0.02, 2.05, 22.89], [-4.09, 12.28, 24.13], [-6.15, 6.15, 24.08], [-6.13, 4.15, 25.33], [0.01, 2.03, 26.62], [2.05, 4.1, 7.7], [0.0, 6.15, 9.11], [0.01, 4.1, 10.33], [2.05, 6.15, 10.32], [-6.15, 8.2, 11.53], [0.0, 6.15, 12.89], [2.05, 4.1, 14.69], [0.0, 6.15, 16.02], [0.0, 4.1, 17.23], [2.05, 6.15, 17.23], [2.05, 4.1, 18.44], [0.0, 6.15, 19.78], [2.05, 4.1, 21.58], [0.02, 6.14, 22.89], [0.01, 4.1, 24.1], [2.08, 6.13, 24.14], [-6.16, 8.15, 25.32], [-0.01, 6.17, 26.62], [2.05, 8.2, 7.7], [-4.1, 2.05, 9.11], [0.01, 8.2, 10.33], [-2.05, 2.05, 10.32], [2.05, 8.2, 11.53], [-4.1, 2.05, 12.89], [2.05, 8.2, 14.69], [-4.1, 2.05, 16.02], [0.0, 8.2, 17.23], [-2.05, 2.05, 17.23], [2.05, 8.2, 18.44], [-4.1, 2.05, 19.78], [2.05, 8.2, 21.58], [-0.02, 10.25, 22.9], [0.01, 8.21, 24.13], [-2.07, 2.05, 24.14], [2.05, 8.19, 25.28], [-4.17, 2.15, 26.8], [-1.53, 3.55, 52.68], [-4.6, 2.52, 52.78], [-3.08, 3.02, 51.67], [0.04, 4.06, 51.68], [1.79, 8.06, 51.89], [-6.87, 5.17, 51.89], [0.6, 2.43, 50.51], [-2.55, 1.37, 50.51], [-0.49, 5.7, 50.51], [-3.64, 4.65, 50.51], [-1.0, 1.97, 49.33], [0.01, 9.19, 49.25], [-2.04, 5.11, 49.34], [-5.1, 4.04, 49.25], [-5.62, 5.59, 48.06], [-2.55, 6.61, 48.07], [-4.6, 2.52, 48.04], [-1.52, 3.54, 48.12], [-1.01, 7.13, 46.86], [-4.08, 6.1, 46.86], [0.01, 4.05, 46.86], [-3.06, 3.03, 46.86], [-3.57, 4.57, 45.63], [-0.5, 5.59, 45.63], [-2.55, 1.49, 45.63], [0.53, 2.52, 45.63], [-5.11, 4.05, 44.41], [-2.04, 5.08, 44.41], [0.01, 9.18, 44.41], [-1.01, 2.0, 44.41], [-1.52, 3.54, 43.19], [-4.6, 2.52, 43.19], [-2.55, 6.62, 43.19], [-5.62, 5.59, 43.19], [-3.06, 3.03, 41.97], [0.01, 4.05, 41.97], [-4.08, 6.1, 41.97], [-1.01, 7.13, 41.97], [0.53, 2.52, 40.75], [-2.55, 1.49, 40.75], [-0.5, 5.59, 40.75], [-3.57, 4.57, 40.75], [-1.01, 2.0, 39.52], [0.01, 9.18, 39.52], [-2.04, 5.08, 39.52], [-5.11, 4.05, 39.52], [-5.62, 5.59, 38.3], [-2.55, 6.62, 38.3], [-4.6, 2.52, 38.3], [-1.52, 3.54, 38.3], [-1.01, 7.13, 37.08], [-4.08, 6.1, 37.08], [0.01, 4.05, 37.08], [-3.06, 3.03, 37.08], [-3.57, 4.57, 35.86], [-0.5, 5.59, 35.86], [-2.55, 1.49, 35.86], [0.53, 2.52, 35.86], [-5.11, 4.05, 34.63], [-2.04, 5.08, 34.63], [0.01, 9.18, 34.63], [-1.01, 2.0, 34.63], [-1.53, 3.54, 33.41], [-4.6, 2.51, 33.41], [-2.57, 6.61, 33.41], [-5.6, 5.6, 33.41], [-3.08, 3.04, 32.2], [0.01, 4.06, 32.17], [-4.09, 6.1, 32.16], [-1.07, 7.12, 32.16], [0.56, 2.54, 30.93], [-2.52, 1.42, 31.11], [-0.54, 5.56, 30.93], [-3.61, 4.56, 30.91], [-0.96, 1.75, 29.83], [0.14, 8.97, 29.84], [-2.06, 5.03, 29.61], [-5.1, 4.05, 29.57], [2.28, 4.99, 29.1], [-2.25, 3.12, 29.1], [-3.58, 9.7, 52.68], [1.55, 4.57, 52.78], [-5.13, 9.17, 51.67], [-2.01, 10.21, 51.68], [-4.36, 6.01, 51.89], [-0.72, 7.22, 51.89], [-1.44, 8.58, 50.51], [-4.6, 7.52, 50.51], [-6.64, 3.65, 50.51], [2.51, 6.7, 50.51], [-3.05, 8.12, 49.33], [-6.14, 7.14, 49.25], [-4.09, 11.26, 49.34], [1.05, 6.09, 49.25], [0.53, 7.64, 48.06], [-0.5, 0.47, 48.07], [1.55, 4.57, 48.04], [-3.57, 9.69, 48.12], [-7.16, 5.08, 46.86], [2.06, 8.15, 46.86], [-2.04, 10.2, 46.86], [-5.11, 9.18, 46.86], [2.58, 6.62, 45.63], [-6.65, 3.54, 45.63], [-4.6, 7.64, 45.63], [-1.52, 8.67, 45.63], [1.04, 6.1, 44.41], [-4.08, 11.23, 44.41], [-6.13, 7.13, 44.41], [-3.06, 8.15, 44.41], [-3.57, 9.69, 43.19], [1.55, 4.57, 43.19], [-0.5, 0.47, 43.19], [0.53, 7.64, 43.19], [-5.11, 9.18, 41.97], [-2.04, 10.2, 41.97], [2.06, 8.15, 41.97], [-7.16, 5.08, 41.97], [-1.52, 8.67, 40.75], [-4.6, 7.64, 40.75], [-6.65, 3.54, 40.75], [2.58, 6.62, 40.75], [-3.06, 8.15, 39.52], [-6.13, 7.13, 39.52], [-4.08, 11.23, 39.52], [1.04, 6.1, 39.52], [0.53, 7.64, 38.3], [-0.5, 0.47, 38.3], [1.55, 4.57, 38.3], [-3.57, 9.69, 38.3], [-7.16, 5.08, 37.08], [2.06, 8.15, 37.08], [-2.04, 10.2, 37.08], [-5.11, 9.18, 37.08], [2.58, 6.62, 35.86], [-6.65, 3.54, 35.86], [-4.6, 7.64, 35.86], [-1.52, 8.67, 35.86], [1.04, 6.1, 34.63], [-4.08, 11.23, 34.63], [-6.13, 7.13, 34.63], [-3.06, 8.15, 34.63], [-3.57, 9.69, 33.41], [1.55, 4.56, 33.41], [-0.45, 0.48, 33.44], [0.48, 7.62, 33.44], [-5.09, 9.16, 32.2], [-2.04, 10.2, 32.16], [2.06, 8.15, 32.36], [-7.11, 5.09, 32.16], [-1.56, 8.67, 30.91], [-4.56, 7.65, 30.91], [-6.61, 3.54, 30.91], [2.55, 6.69, 31.11], [-3.07, 8.17, 29.57], [-6.11, 7.19, 29.62], [-4.21, 11.44, 29.84], [0.99, 6.35, 29.83], [-3.84, 2.56, 28.82], [-4.34, 9.66, 28.82]], "relaxed_positions_A": [[-2.05, 4.1, 7.7], [-4.1, 6.15, 9.11], [-4.09, 4.1, 10.33], [-2.05, 6.15, 10.32], [-2.05, 4.1, 11.53], [-4.1, 6.15, 12.89], [-2.05, 4.1, 14.69], [-4.1, 6.15, 16.02], [-4.1, 4.1, 17.23], [-2.05, 6.15, 17.23], [-2.05, 4.1, 18.44], [-4.1, 6.15, 19.78], [-2.05, 4.1, 21.58], [-4.1, 6.14, 22.9], [-4.1, 4.09, 24.12], [-2.04, 6.14, 24.08], [-2.04, 4.13, 25.35], [-4.1, 6.14, 26.59], [-2.05, 8.2, 7.7], [-4.1, 10.25, 9.11], [-4.09, 8.2, 10.33], [-2.05, 10.25, 10.32], [-2.05, 8.2, 11.53], [-4.1, 10.25, 12.89], [-2.05, 8.2, 14.69], [-4.1, 10.25, 16.02], [-4.1, 8.2, 17.23], [-2.05, 10.25, 17.23], [-2.05, 8.2, 18.44], [-4.1, 10.25, 19.78], [-2.05, 8.2, 21.58], [-4.08, 10.24, 22.92], [-4.1, 8.2, 24.12], [-2.05, 10.24, 24.17], [-2.06, 8.14, 25.34], [-4.0, 10.13, 26.74], [-6.15, 4.1, 7.7], [0.0, 2.05, 9.11], [-8.19, 4.1, 10.33], [-6.14, 6.15, 10.32], [-6.15, 4.1, 11.53], [0.0, 2.05, 12.89], [-6.15, 4.1, 14.69], [0.0, 2.05, 16.02], [0.0, 0.0, 17.23], [-6.15, 6.15, 17.23], [-6.15, 4.1, 18.44], [0.0, 2.05, 19.78], [-6.15, 4.1, 21.58], [-0.02, 2.05, 22.92], [-4.1, 12.28, 24.14], [-6.15, 6.15, 24.08], [-6.13, 4.15, 25.34], [0.04, 2.03, 26.6], [2.05, 4.1, 7.7], [0.0, 6.15, 9.11], [0.01, 4.1, 10.33], [2.05, 6.15, 10.32], [-6.15, 8.2, 11.53], [0.0, 6.15, 12.89], [2.05, 4.1, 14.69], [0.0, 6.15, 16.02], [0.0, 4.1, 17.23], [2.05, 6.15, 17.23], [2.05, 4.1, 18.44], [0.0, 6.15, 19.78], [2.05, 4.1, 21.58], [0.02, 6.14, 22.92], [0.0, 4.1, 24.11], [2.08, 6.14, 24.15], [-6.15, 8.16, 25.35], [-0.03, 6.16, 26.6], [2.05, 8.2, 7.7], [-4.1, 2.05, 9.11], [0.01, 8.2, 10.33], [-2.05, 2.05, 10.32], [2.05, 8.2, 11.53], [-4.1, 2.05, 12.89], [2.05, 8.2, 14.69], [-4.1, 2.05, 16.02], [0.0, 8.2, 17.23], [-2.05, 2.05, 17.23], [2.05, 8.2, 18.44], [-4.1, 2.05, 19.78], [2.05, 8.2, 21.58], [-0.01, 10.25, 22.92], [0.01, 8.21, 24.14], [-2.07, 2.05, 24.15], [2.05, 8.19, 25.33], [-4.19, 2.14, 26.75], [-1.53, 3.56, 52.67], [-4.61, 2.53, 52.77], [-3.09, 3.02, 51.66], [0.03, 4.06, 51.67], [1.78, 8.06, 51.88], [-6.87, 5.18, 51.88], [0.6, 2.43, 50.5], [-2.55, 1.38, 50.5], [-0.49, 5.71, 50.5], [-3.65, 4.66, 50.5], [-1.0, 1.98, 49.32], [0.01, 9.2, 49.24], [-2.05, 5.12, 49.33], [-5.11, 4.05, 49.24], [-5.63, 5.59, 48.05], [-2.55, 6.62, 48.06], [-4.6, 2.52, 48.03], [-1.53, 3.55, 48.11], [-1.01, 7.13, 46.85], [-4.09, 6.11, 46.85], [0.01, 4.06, 46.85], [-3.06, 3.03, 46.85], [-3.58, 4.57, 45.62], [-0.5, 5.6, 45.62], [-2.55, 1.5, 45.62], [0.52, 2.52, 45.62], [-5.11, 4.06, 44.4], [-2.04, 5.08, 44.4], [0.01, 9.18, 44.4], [-1.01, 2.01, 44.4], [-1.53, 3.55, 43.18], [-4.6, 2.52, 43.18], [-2.55, 6.62, 43.18], [-5.63, 5.6, 43.18], [-3.06, 3.03, 41.96], [0.01, 4.06, 41.96], [-4.09, 6.11, 41.96], [-1.01, 7.13, 41.96], [0.52, 2.52, 40.74], [-2.55, 1.5, 40.74], [-0.5, 5.6, 40.74], [-3.58, 4.57, 40.74], [-1.01, 2.01, 39.51], [0.01, 9.18, 39.51], [-2.04, 5.08, 39.51], [-5.11, 4.06, 39.51], [-5.63, 5.6, 38.29], [-2.55, 6.62, 38.29], [-4.6, 2.52, 38.29], [-1.53, 3.55, 38.29], [-1.01, 7.13, 37.07], [-4.09, 6.11, 37.07], [0.01, 4.06, 37.07], [-3.06, 3.03, 37.07], [-3.58, 4.57, 35.85], [-0.5, 5.6, 35.85], [-2.55, 1.5, 35.85], [0.52, 2.52, 35.85], [-5.11, 4.06, 34.62], [-2.04, 5.08, 34.62], [0.01, 9.18, 34.62], [-1.01, 2.01, 34.62], [-1.53, 3.55, 33.4], [-4.61, 2.52, 33.41], [-2.57, 6.61, 33.4], [-5.61, 5.61, 33.4], [-3.08, 3.05, 32.2], [0.01, 4.06, 32.17], [-4.09, 6.11, 32.14], [-1.07, 7.12, 32.15], [0.56, 2.56, 30.92], [-2.54, 1.44, 31.08], [-0.54, 5.56, 30.92], [-3.62, 4.56, 30.91], [-0.96, 1.79, 29.83], [0.12, 8.99, 29.83], [-2.06, 5.01, 29.64], [-5.09, 4.02, 29.59], [2.26, 5.01, 29.06], [-2.25, 3.12, 29.06], [-3.58, 9.71, 52.67], [1.54, 4.58, 52.77], [-5.14, 9.17, 51.66], [-2.02, 10.21, 51.67], [-4.37, 6.01, 51.88], [-0.73, 7.23, 51.88], [-1.45, 8.58, 50.5], [-4.6, 7.53, 50.5], [-6.64, 3.66, 50.5], [2.5, 6.7, 50.5], [-3.05, 8.13, 49.32], [-6.14, 7.15, 49.24], [-4.1, 11.27, 49.33], [1.04, 6.1, 49.24], [0.52, 7.64, 48.05], [-0.5, 0.47, 48.06], [1.55, 4.57, 48.03], [-3.58, 9.7, 48.11], [-7.16, 5.08, 46.85], [2.06, 8.16, 46.85], [-2.04, 10.21, 46.85], [-5.11, 9.18, 46.85], [2.57, 6.62, 45.62], [-6.65, 3.55, 45.62], [-4.6, 7.65, 45.62], [-1.53, 8.67, 45.62], [1.03, 6.11, 44.4], [-4.09, 11.23, 44.4], [-6.14, 7.13, 44.4], [-3.06, 8.16, 44.4], [-3.58, 9.7, 43.18], [1.55, 4.57, 43.18], [-0.5, 0.47, 43.18], [0.52, 7.65, 43.18], [-5.11, 9.18, 41.96], [-2.04, 10.21, 41.96], [2.06, 8.16, 41.96], [-7.16, 5.08, 41.96], [-1.53, 8.67, 40.74], [-4.6, 7.65, 40.74], [-6.65, 3.55, 40.74], [2.57, 6.62, 40.74], [-3.06, 8.16, 39.51], [-6.14, 7.13, 39.51], [-4.09, 11.23, 39.51], [1.03, 6.11, 39.51], [0.52, 7.65, 38.29], [-0.5, 0.47, 38.29], [1.55, 4.57, 38.29], [-3.58, 9.7, 38.29], [-7.16, 5.08, 37.07], [2.06, 8.16, 37.07], [-2.04, 10.21, 37.07], [-5.11, 9.18, 37.07], [2.57, 6.62, 35.85], [-6.65, 3.55, 35.85], [-4.6, 7.65, 35.85], [-1.53, 8.67, 35.85], [1.03, 6.11, 34.62], [-4.09, 11.23, 34.62], [-6.14, 7.13, 34.62], [-3.06, 8.16, 34.62], [-3.57, 9.7, 33.41], [1.55, 4.57, 33.4], [-0.46, 0.49, 33.42], [0.47, 7.63, 33.42], [-5.1, 9.17, 32.2], [-2.04, 10.21, 32.17], [2.06, 8.16, 32.33], [-7.11, 5.1, 32.15], [-1.57, 8.69, 30.9], [-4.56, 7.66, 30.91], [-6.61, 3.54, 30.9], [2.55, 6.68, 31.08], [-3.09, 8.21, 29.58], [-6.12, 7.21, 29.64], [-4.2, 11.43, 29.83], [0.98, 6.33, 29.83], [-3.83, 2.56, 28.8], [-4.35, 9.66, 28.81]], "largest_force_eV_per_A": 0.04}, "notes_on_the_results": {"warnings": ["The slab of BAs carries a field, by which its levels are put 0.15 eV higher at the interface than in its middle. The values are less sure for that.", "Alone, the slab of BAs has states deep in its gap, as a face that isn't fully reconstructed does. Its bare levels, the dipole and the work may therefore be far from a real surface's, and so may the line-up where the crystals hardly bond.", "The joined cell has next to no gap in r²SCAN, so the offsets depend on how the states there are filled.", "The comparison with measurements ranked the pairs of endings by their works of separation less the learned potential's costs of cutting their faces, and wasn't repeated with this ranking."], "why_null": "Values of bare_ionisation_energy_eV, bare_electron_affinity_eV, work_of_separation_J_per_m2, interface_dipole_eV and other_endings that aren't known to be sound are left out."}, "run_times": ["structure search with the learned potential PET-MAD and D3 (250 atoms): 767 s on 16 vCPUs (AMD EPYC).", "r²SCAN+rVV10 potentials and edges of a bulk crystal in our DFT code, 2 runs (2 to 6 atoms): 4 to 6 s each on 16 vCPUs (AMD EPYC).", "HSE06 band edges of a bulk crystal in our DFT code, 2 runs (2 to 6 atoms): 8 s each on 16 vCPUs (AMD EPYC, Intel Xeon).", "r²SCAN+rVV10 relaxation of a slab in our DFT code, 5 runs (90 to 250 atoms): 115 to 1,236 s each on 16 vCPUs (Intel Xeon).", "r²SCAN+rVV10 single point of a slab in our DFT code, 5 runs (90 to 250 atoms): 51 to 372 s each on 16 vCPUs (Intel Xeon).", "r²SCAN+rVV10 single points of two or three slabs that differ in their far faces, for the ranking, in our DFT code (80 to 88 atoms): 450 s on 16 vCPUs (Intel Xeon).", "HSE06 band edges of LaOCl, at listed points and over the zone, in our DFT code (6 atoms): 9 s on 16 vCPUs (AMD EPYC).", "HSE06 band edges of BAs, at listed points and over the zone, in our DFT code (2 atoms): 9 s on 16 vCPUs (AMD EPYC)."]}